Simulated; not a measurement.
{"film": "amorphous In–Ga oxide (In:Ga = 3:1)", "defect": "one added O", "series": "Added O atoms in amorphous In–Ga oxide (In:Ga = 3:1), from site to site", "method": "Plane-wave PAW DFT in our DFT code, at the one k-point (¼, ¼, ¼) and at the film's own fixed lattice. r²SCAN found the structures, with the middle of a smooth cutoff at 330 eV in the searches and then at 540 eV. HSE06, DD-PBE0 and HISS are single points at those structures, at 510 eV. DD-PBE0 has 1/ε∞ = 0.255 of exact exchange, by the film's calculated ε∞, and HISS is a double range-separated hybrid. An even number of electrons was relaxed without spin, and then tested for a lower magnetic state in r²SCAN, but in the hybrids only at a peroxide's saddles with a narrow gap. \"HSE06, relaxed\" is no single point, but has each structure converged again in HSE06. At each charge DFT relaxed starting structures about the site. Where a first round of those gave a form of the wanted sort, with an even number of electrons, a learned potential proposed more. The lowest form of that sort was taken, which needn't be the lowest in the cell. Where hops were searched, it then settled, step by step, into any lower minimum that it reaches with its charge kept, either over less than 0.2 eV or, if that minimum is no hop away, by a way no higher than its lowest hop. The film wasn't annealed about it. At −2 the added O is an oxide ion like the rest, and is taken to be the one that is left over when all O are matched to the perfect film's sites by the least movement. At 0 two O are bonded, as a peroxide. The first starts lay within about 3.5 Å of the chosen O, and were followed wherever they relaxed to. The charge −1, which has one hole within 4.2 Å of the added O, was searched from their forms. A single hole counts as trapped if two atoms have at least 0.45 of its spin in r²SCAN, by Hirshfeld's moments. r²SCAN tends to spread a hole, and to distort the film too little about it. It may find none where a hybrid would, and the hybrids' single points may bind one too weakly. That, or a missed form, would make the correlation energy U too low. So a hole was also relaxed in HSE06 directly, with the metals pushed back from one O near the defect, and the spin set there. It began from r²SCAN's lowest minimum, or from the form with no hole, and r²SCAN's starts may include its result. In \"HSE06, relaxed\", levels and comparisons between sites take the lower of the two forms, unless that hole went over 4.2 Å away. Where it's over 0.1 eV the lower, those comparisons leave out the other methods' values that involve this charge, as a film's means always do. They leave out those values in every method where HSE06's hole didn't stay at the defect, and r²SCAN's lies over 0.2 eV above one that spread or went elsewhere. A hop moves the defect by over 1.5 Å, or changes which anions are bonded to each other. It keeps its charge all the way, and in r²SCAN has a barrier back of at least 0.15 eV. Ways on which the charge leaves for a band weren't aimed at, and don't count. An oxide ion often moves by pushing on the next, so any O within 3 Å of it may make that move. But where the spare's own place moves no more than 1.5 Å, it's called a rearrangement, and isn't ranked among the ion's hops. A peroxide's paths were searched without spin, so a lower one on which its two holes part would be missed. A hop's barrier is r²SCAN's highest saddle over the start, with no zero-point energy or correction for images. Where it has several, those within 0.1 eV of that one were tested too, and some lower ones, as where its prefactor is large. So was every saddle at which a peroxide's bond is over 1.6 Å long, or shared with a third O, as the hybrids raise those. Its rate adds the waiting time over any of them that lengthens the wait by a quarter or more in some method. An untested one may still be the slowest. A rate is along that one way, and counts no time in any minimum but the start. A hop's end may fall further. A single hop may be undone, so these aren't the activation energies of diffusion. Climbing-image nudged elastic bands (NEBs) ran towards the likeliest neighbouring minima. A saddle was sought at each hump, and any that converged was relaxed down both sides, until saddles, or NEBs with no hump, joined the two ends, or a few rounds had run. The lowest hops found are given, with each sort of end in turn. Rates are from harmonic transition-state theory with quantum modes and no thermal expansion, times Skodje and Truhlar's tunnelling factor for a parabolic barrier. A prefactor is one saddle's rate divided by exp(−barrier/kT), so it includes the zero-point energy, which the barrier leaves out. Every method's rate has r²SCAN's prefactor, in which any other mode within 15 cm⁻¹ of zero counts as 15. The modes are the whole cell's, at the lower cutoff. Structures and charges are r²SCAN's. A way that was still unjoined after a few rounds of NEBs was dropped, unless those put it under every joined hop, in which case more were run. In, Ga and Zn count as bonded to O, F or N within 2.65, 2.35 and 2.5 Å, and to Cl within 0.35 more. Two anions are bonded within 2.1 Å, or 2.3 with Cl. A metal's count of O leaves out an added O₂. Its bond to O is broken or made if it passes that length by 0.15 Å on both sides.", "film's_making": "The film is modelled by 8 cubic, periodic and stoichiometric cells of 180 atoms, with no surface and no hydrogen of their own. A learned potential cooled each from a melt, at 10 K/ps from 1,900 to 700 K, at no pressure. r²SCAN relaxed the cells to zero pressure, though a cube keeps a shear stress of about 1 GPa, and aged them: it put a vacancy (neutral, and +2) or a proton at each O, or a hydride beside each metal atom, relaxed, undid that and relaxed again, and kept any form that was over 0.04 eV lower with no O–O or metal–metal bond. A wider search can still find lower ones. A sputtered or ALD film isn't made so, and its structure may differ.", "known_errors": "At 14 sites of seven such defects in two compositions, r²SCAN's search was repeated with about twice the starts and paths. Two, of F and Cl in an O's place, found lower starts and hadn't ended. Of the others' 14 lowest barriers, eight stayed within 0.05 eV, and six fell, by 3 to 23%, so a lower hop is often missed. Converged again in cells four times as large, in r²SCAN at the lower cutoff, 13 barriers moved by 0.06 eV (root mean square; 4% of their mean), and one of them by about 20%. Another, which moves 26 atoms, didn't converge there. At the same structures, 94 r²SCAN barriers, none of them O₂'s, differed in VASP by 0.05 eV (root mean square; 4% of their mean), and the oxide ion's by 9%. Against the RPA at the same structures, 131 barriers of F, Cl, N₂ and the oxide ion differed by 8% in r²SCAN, 4% in HSE06, 5% in DD-PBE0 and 14% in HISS (root mean squares, over their mean of 1.3 eV). But 31 of a peroxide were on average 5% under the RPA's in r²SCAN, and 28% over it in HSE06, 33% in DD-PBE0 and 55% in HISS. These defects' prefactors weren't tested, and nor was the harmonic approximation.", "lab_check": "We know of no measured barrier or rate that is surely this defect's, so these values are unchecked.", "cell": {"atoms": "In54 Ga18 O108", "side_Å": 13.25, "film's_density_g/cm³": 6.51}, "site": "cell 8, site 176, an O that was chosen at random, apart from its cell's others", "charges": [{"charge": "−2", "start": {"it_is": "an oxide ion", "its_anions": [{"atom": "O", "its_metals_(and_how_many_O_each_has)": "In at 2.08 Å (6 O), In at 2.14 Å (6 O), In at 2.25 Å (5 O), In at 2.26 Å (6 O)", "Bader_charge_e": -1.28}]}, "other_charges'_lowest_forms,_with_electrons_at_the_conduction_edge": {"0": {"away_Å": 4.9, "over_this_start,_with_that_move_but_no_barrier_eV": {"r²SCAN": 0.92, "HSE06": 1.0, "DD-PBE0": 1.64, "HISS": 1.74, "HSE06, relaxed": 1.06}}, "−1": {"away_Å": 0.4, "over_this_start,_with_that_move_but_no_barrier_eV": {"r²SCAN": 0.75, "HSE06": 1.04, "DD-PBE0": 1.36, "HISS": 1.5, "HSE06, relaxed": 1.07}}}, "search": "43 relaxations at neighbouring places, 33 NEBs and 37 saddles, some of which may be the same", "hops": [{"hop": "the spare oxide ion moves on", "the_spare's_place_moves,_whichever_O_takes_it,_by_Å": 4.45, "saddles_on_the_way": 2, "film's_change": {"furthest_move": "O by 1.89 Å", "move_over_0.5_Å": "10 O and 2 In", "bonds_broken": "9 In–O and 1 Ga–O", "bonds_made": "9 In–O and 1 Ga–O"}, "saddle": {"its_unstable_mode_moves_most": "O", "moving_O's_metals": "In at 2.01 Å (5 O), In at 2.08 Å (5 O), In at 2.09 Å (6 O)", "atoms_within_3.5_Å_of_the_moving_O_xyz": "O 0.00 0.00 0.00; In 0.17 -2.00 0.13; In -1.74 1.12 -0.23; In 1.30 0.92 1.35; O -0.67 2.25 1.23; O 2.57 0.58 -0.40; O -2.01 -0.15 -1.95; O 0.30 -1.79 2.33; O -1.80 -2.61 -0.05; O -2.52 -0.28 1.90; In 1.93 1.68 -1.99; O 0.31 -2.61 -1.98; O 0.64 3.15 -1.20", "imaginary_wavenumber_cm⁻¹": 37}, "end": {"it_is": "an oxide ion", "its_anions": [{"atom": "O", "its_metals_(and_how_many_O_each_has)": "In at 2.06 Å (6 O), In at 2.08 Å (6 O), In at 2.11 Å (5 O)", "Bader_charge_e": -1.29}]}, "end_over_the_start_eV": {"r²SCAN": 0.13, "HSE06": 0.16, "DD-PBE0": 0.16, "HISS": 0.18, "HSE06, relaxed": 0.16}, "barrier_eV": {"r²SCAN": 0.44, "HSE06": 0.48, "DD-PBE0": 0.47, "HISS": 0.5}, "barrier's_range_across_methods": {"eV": 0.06, "percent_of_their_mean": 12}, "zero-point_change_eV": -0.01, "rates": {"100 °C": {"prefactor_THz": 5.9, "log10_of_the_rate_per_second": {"r²SCAN": 6.8, "HSE06": 6.3, "DD-PBE0": 6.4, "HISS": 6.0}, "range_in_decades": 0.8}, "250 °C": {"prefactor_THz": 5.9, "log10_of_the_rate_per_second": {"r²SCAN": 8.5, "HSE06": 8.2, "DD-PBE0": 8.2, "HISS": 8.0}, "range_in_decades": 0.6}, "400 °C": {"prefactor_THz": 6.0, "log10_of_the_rate_per_second": {"r²SCAN": 9.5, "HSE06": 9.2, "DD-PBE0": 9.2, "HISS": 9.0}, "range_in_decades": 0.4}}, "notes": ["At the saddle, a run in relaxed HSE06 failed."]}, {"hop": "the spare oxide ion moves on", "the_spare's_place_moves,_whichever_O_takes_it,_by_Å": 2.93, "saddles_on_the_way": 2, "film's_change": {"furthest_move": "O by 1.53 Å", "move_over_0.5_Å": "5 O, 1 Ga and 1 In", "bonds_broken": "4 In–O and 1 Ga–O", "bonds_made": "5 In–O and 1 Ga–O"}, "saddle": {"its_unstable_mode_moves_most": "O", "moving_O's_metals": "In at 2.01 Å (5 O), In at 2.07 Å (6 O)", "atoms_within_3.5_Å_of_the_moving_O_xyz": "O 0.00 0.00 0.00; In -0.24 -1.21 -1.59; In 0.56 0.38 1.96; O 1.10 -2.54 -0.25; O -1.21 1.49 2.14; O -1.49 2.02 -1.51; O 1.85 0.51 -2.34; O 1.75 2.13 1.27; In -2.20 2.04 0.46; O 1.95 -1.33 2.18; O -2.56 -1.35 -1.48; In 2.67 1.74 -0.69; In 2.87 -1.57 0.22; O -1.43 -2.94 0.74; In 0.39 -2.79 1.82; In 0.17 1.81 -2.84; Ga -2.84 -1.85 0.31; O -0.97 0.04 -3.27; O -0.70 -1.11 3.19; O -3.17 -0.42 1.39", "imaginary_wavenumber_cm⁻¹": 95}, "end": {"it_is": "an oxide ion", "its_anions": [{"atom": "O", "its_metals_(and_how_many_O_each_has)": "In at 2.06 Å (6 O), In at 2.19 Å (6 O), In at 2.24 Å (6 O)", "Bader_charge_e": -1.29}]}, "end_over_the_start_eV": {"r²SCAN": 0.34, "HSE06": 0.26, "DD-PBE0": 0.25, "HISS": 0.17, "HSE06, relaxed": 0.2}, "barrier_eV": {"r²SCAN": 0.55, "HSE06": 0.51, "DD-PBE0": 0.51, "HISS": 0.44, "HSE06, relaxed": 0.51}, "barrier's_range_across_methods": {"eV": 0.12, "percent_of_their_mean": 23}, "zero-point_change_eV": 0.02, "rates": {"100 °C": {"prefactor_THz": 3.4, "log10_of_the_rate_per_second": {"r²SCAN": 5.1, "HSE06": 5.7, "DD-PBE0": 5.7, "HISS": 6.6, "HSE06, relaxed": 5.6}, "range_in_decades": 1.6}, "250 °C": {"prefactor_THz": 3.9, "log10_of_the_rate_per_second": {"r²SCAN": 7.3, "HSE06": 7.7, "DD-PBE0": 7.7, "HISS": 8.4, "HSE06, relaxed": 7.7}, "range_in_decades": 1.1}, "400 °C": {"prefactor_THz": 4.2, "log10_of_the_rate_per_second": {"r²SCAN": 8.5, "HSE06": 8.8, "DD-PBE0": 8.8, "HISS": 9.4, "HSE06, relaxed": 8.8}, "range_in_decades": 0.9}}}], "barriers_of_the_other_hops_that_were_found,_in_r²SCAN_at_the_lower_cutoff_eV": [0.68, 1.02, 1.12, 1.24, 1.31, 1.35], "notes": ["While its hops were searched, it settled 0.11 eV under the first search's lowest form, in r²SCAN, and they start from there."]}, {"charge": "0", "start": {"it_is": "a peroxide ion", "bonds": ["O–O at 1.457 Å"], "its_anions": [{"atom": "O", "its_metals_(and_how_many_O_each_has)": "Ga at 2.04 Å (5 O), In at 2.14 Å (6 O)", "Bader_charge_e": -0.7}, {"atom": "O", "its_metals_(and_how_many_O_each_has)": "In at 2.16 Å (6 O), In at 2.32 Å (6 O), In at 2.40 Å (6 O)", "Bader_charge_e": -0.73}]}, "other_charges'_lowest_forms,_with_electrons_at_the_conduction_edge": {"−1": {"away_Å": 4.6, "over_this_start,_with_that_move_but_no_barrier_eV": {"r²SCAN": -0.17, "HSE06": 0.05, "DD-PBE0": -0.28, "HISS": -0.24, "HSE06, relaxed": 0.01}}, "−2": {"away_Å": 4.9, "over_this_start,_with_that_move_but_no_barrier_eV": {"r²SCAN": -0.92, "HSE06": -1.0, "DD-PBE0": -1.64, "HISS": -1.74, "HSE06, relaxed": -1.06}}}, "search": "36 relaxations at neighbouring places, 14 NEBs and 16 saddles, some of which may be the same", "hops": [{"hop": "the O–O bond passes to another pair of O", "saddles_on_the_way": 2, "film's_change": {"furthest_move": "O by 2.76 Å", "move_over_0.5_Å": "2 O", "bonds_broken": "2 In–O and 1 Ga–O", "bonds_made": "2 In–O"}, "saddle": {"its_unstable_mode_moves_most": "O", "bonds": ["O–O at 1.898 Å", "O–O at 1.986 Å"], "its_anions": [{"atom": "O", "its_metals_(and_how_many_O_each_has)": "In at 2.07 Å (5 O), In at 2.19 Å (6 O), In at 2.57 Å (6 O), In at 2.64 Å (6 O)", "Bader_charge_e": -1.0}, {"atom": "O", "its_metals_(and_how_many_O_each_has)": "Ga at 2.19 Å (5 O), In at 2.27 Å (6 O), In at 2.45 Å (6 O), In at 2.45 Å (7 O)", "Bader_charge_e": -1.1}, {"atom": "O", "its_metals_(and_how_many_O_each_has)": "In at 2.05 Å (6 O), In at 2.22 Å (7 O)", "Bader_charge_e": -0.67}], "moving_O's_metals": "In at 2.05 Å (6 O), In at 2.22 Å (7 O)", "atoms_within_3.5_Å_of_the_moving_O_xyz": "O 0.00 0.00 0.00; O -0.39 -1.83 -0.33; O 0.42 1.77 0.80; In -0.56 -0.47 1.92; In 1.65 0.94 -1.16; O 0.60 -0.32 -2.77; In 1.72 -2.29 -0.02; O 2.81 -0.60 -0.32; O 0.87 -2.06 1.98; O -2.46 0.34 1.74; O 0.26 2.39 -1.95; In -1.32 -1.76 -2.18; O -2.52 1.17 -1.76; Ga -0.40 3.35 -0.48", "imaginary_wavenumber_cm⁻¹": 346}, "end": {"it_is": "a peroxide ion", "bonds": ["O–O at 1.510 Å"], "its_anions": [{"atom": "O", "its_metals_(and_how_many_O_each_has)": "In at 2.17 Å (6 O), In at 2.19 Å (6 O)", "Bader_charge_e": -0.7}, {"atom": "O", "its_metals_(and_how_many_O_each_has)": "In at 2.18 Å (6 O), In at 2.24 Å (6 O), In at 2.29 Å (6 O)", "Bader_charge_e": -0.76}]}, "end_over_the_start_eV": {"r²SCAN": 0.31, "HSE06": 0.4, "DD-PBE0": 0.4, "HISS": 0.47, "HSE06, relaxed": 0.39}, "barrier_eV": {"r²SCAN": 1.28, "HSE06": 1.68, "DD-PBE0": 1.71, "HISS": 2.04, "HSE06, relaxed": 1.67}, "barrier's_range_across_methods": {"eV": 0.76, "percent_of_their_mean": 45}, "zero-point_change_eV": -0.06, "rates": {"100 °C": {"prefactor_THz": 150.0, "log10_of_the_rate_per_second": {"r²SCAN": -3.1, "HSE06": -8.5, "DD-PBE0": -8.9, "HISS": -13.4, "HSE06, relaxed": -8.4}, "range_in_decades": 10.3}, "250 °C": {"prefactor_THz": 120.0, "log10_of_the_rate_per_second": {"r²SCAN": 1.8, "HSE06": -2.1, "DD-PBE0": -2.4, "HISS": -5.6, "HSE06, relaxed": -2.0}, "range_in_decades": 7.3}, "400 °C": {"prefactor_THz": 110.0, "log10_of_the_rate_per_second": {"r²SCAN": 4.5, "HSE06": 1.4, "DD-PBE0": 1.2, "HISS": -1.2, "HSE06, relaxed": 1.5}, "range_in_decades": 5.7}}}], "barriers_of_the_other_hops_that_were_found,_in_r²SCAN_at_the_lower_cutoff_eV": [1.33, 1.41, 1.57, 1.67, 1.74, 2.0, 2.0, 2.35], "notes": ["In r²SCAN, HSE06, DD-PBE0, HISS and relaxed HSE06, another charge's lowest form lies under the top of every hop that was found, so it may sooner change its charge in a film that has free electrons. Doing so in place may take more."]}], "note_on_the_runs": "A run of rough relaxations has up to four, with the time of all and the steps of the longest.", "run_times": ["rough r²SCAN relaxations of a search, in our DFT code, 21 runs (181 atoms): 248 to 1,191 s each on 4 vCPUs (AMD EPYC, AMD EPYC 9755).", "rough r²SCAN bands, with their saddles and descents, in our DFT code, 47 runs (181 atoms): 239 to 2,817 s each on 4 vCPUs (AMD EPYC, AMD EPYC 9755, Intel Xeon).", "r²SCAN saddle search and single point, in our DFT code, 3 runs (181 atoms): 406 to 574 s each on 8 vCPUs (AMD EPYC 9755).", "single points in HSE06, DD-PBE0, HISS, with the search for lower states, in our DFT code, 6 runs (181 atoms): 39 to 54 s each on one H100.", "r²SCAN relaxation and single point, in our DFT code, 3 runs (181 atoms): 320 to 414 s each on 8 vCPUs (AMD EPYC 9755, Intel Xeon).", "HSE06 relaxation and single point, in our DFT code, 3 runs (181 atoms): 24 to 26 s each on one H100.", "the whole cell's rough r²SCAN force constants, by finite differences, in our DFT code, 6 runs (181 atoms): 192 to 236 s each on one H100.", "HSE06 saddle search and single point, in our DFT code, 2 runs (181 atoms): 32 to 38 s each on one H100.", "single points in r²SCAN, HSE06, DD-PBE0, HISS, with the search for lower states, in our DFT code, 2 runs (181 atoms): 44 to 48 s each on one H100."]}